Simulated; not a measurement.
{"formula": "Fr2CuBrCl6", "space_group": "I4/mmm", "property": "effective masses", "method": {"name": "r²SCAN+rVV10 without spin–orbit coupling or phonons, as the bare bands' conductivity masses, averaged over each edge's carriers at 300 K", "program": "The DFT code and BoltzTraP2 26.3.1"}, "notes": ["A carrier's mass is the harmonic mean over directions.", "The distance to the next band is the least at one k-point, among the states within 0.1 eV of the edge.", "Spin–orbit coupling on its heavy atoms can change the masses markedly.", "Values are capped at 50 mₑ. A heavier mass is only rough, and the interpolation's noise can make it far too light.", "Coordinates of k are in the reciprocal axes of the conventional cell.", "The remaining notes are on the crystal's structure and ground state.", "Nearly all the compounds of Fr from which the hull is built are copies of like elements' compounds, so a missing competing phase is likelier than usual.", "r²SCAN+rVV10 puts Cu's and Ag's filled d levels too high, so such a compound's gap is typically 1 to 2 eV too narrow, and can close."], "caution": "Some of these results are doubtful; see the notes after them.", "structure": {"cell": {"a": 7.545, "c": 10.549}, "sites": [["Fr", "4d", 0, 0.5, 0.25], ["Cu", "2a", 0, 0, 0], ["Br", "2b", 0, 0, 0.5], ["Cl", "4e", 0, 0, 0.2736], ["Cl", "8h", 0.205, 0.205, 0]], "relaxed_in": "r²SCAN+rVV10", "starting_structure": "a guess, made by putting other elements into another crystal's structure, with its cell estimated from like compounds, by learned potentials and a fit to DFT's volumes"}, "values": {"electron_mass_mₑ": 0.46, "electron_masses_by_direction_mₑ": {"in the ab plane": 0.31, "along c": "over 50"}, "electron_density_of_states_mass_mₑ": 1.8, "effective_density_of_conduction_states_at_300_K_per_cm3": 5.9e+19, "conduction_bottom_at": "zone-boundary point k = (0.5, 0.5, 0)", "distance_to_the_next_conduction_band_eV": 1.75, "hole_mass_mₑ": 1.1, "hole_masses_by_direction_mₑ": {"in the ab plane": 0.79, "along c": 6.4}, "hole_density_of_states_mass_mₑ": 8.1, "effective_density_of_valence_states_at_300_K_per_cm3": 5.7e+20, "valence_top_at": "zone-boundary point k = (0.5, 0.5, 0.5)", "distance_to_the_next_valence_band_eV": 0.0}, "ground_state": {"method": "r²SCAN+rVV10", "program": "dft", "energy_above_hull_meV_per_atom": 0, "magnetic_order": "none"}, "notes_on_the_results": {"notes": ["The conduction band comes within 0.02 eV of its bottom at the zone-boundary point k = (0.5, 0.5, 0.5) too.", "Electrons, whose edge lies at the zone-boundary point k = (0.5, 0.5, 0): 0.31 mₑ in the ab plane and 1500 along c, with a harmonic mean of 0.46. Their band comes within 0.02 eV of that edge at the zone-boundary point k = (0.5, 0.5, 0.5), where the gap counts as direct. Their density-of-states mass, with all bands and valleys, is 1.78 mₑ. At the edge's own wavevector, the next band lies 1.94 eV higher. Among the states within 0.1 eV of the edge, that vertical distance falls to about 1.75 eV.", "The gap of these bands, 0.77 eV, is well under HSE06's with spin–orbit coupling, 1.33, so their edges may be other states than the real ones, or have other shapes."], "on_the_method": {"known_error": "These bands' gap is far from HSE06's, which our tests don't cover, and a light band's mass can then be off by a factor of two or more."}}, "run_times": {"this_property": ["r²SCAN+rVV10 single point with band energies, 2 runs (10 atoms, 75 k-points): 43 s (bands at 1 k-point) and 62 s (bands at 27 k-points) on 4 vCPUs (Intel Xeon).", "r²SCAN+rVV10 single point with band energies, 5 runs (10 atoms, 75 k-points): from 19 s (bands at 258 k-points) to 74 s (bands at 320 k-points) on 16 vCPUs (Intel Xeon), summing to 3.3 min.", "BoltzTraP2, band interpolation and Boltzmann transport (10 atoms, 4 bands, 656 irreducible k-points): 16 s on 4 vCPUs (AMD EPYC).", "Together these used 60 vCPU-minutes."]}}